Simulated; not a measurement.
{"material": "Ia-3 Dy₂O₃(110) on R-3m MgCN₂(11-20)", "family": "junctions of semiconductors and insulators", "design": {"substrate": "MgCN2", "film": "Dy2O3", "fit": 1}, "method": "One abrupt interface between two stoichiometric slabs in vacuum, at 0 K, with the film strained to the substrate. Indices are on the axes of each space group's standard setting. Each crystal was relaxed beforehand in r²SCAN+rVV10 in VASP. The learned potential PET-MAD ranked its faces and endings, and with D3 chose the arrangement, and but for magnetic metals and some other magnets set the film's thinning and inner displacements and each slab's far face, which DFT holds as they are. r²SCAN+rVV10 in our DFT code (PAW, 480 eV, dipole correction) relaxed up to 6 Å on each side of the interface, and the same atoms of each slab alone, for up to three pairs of endings. The values are those of the pair with the highest work of separation less the cost of its two cuts, which is the potential's less what the bare slabs gain in DFT. Band edges are those of the unstrained bulk crystals in HSE06, plus any spin–orbit shift from r²SCAN in VASP, lined up by the atoms' potentials in each slab's middle, and followed to the interface along any field there.", "check_against_measurements": {"summary": "The valence offsets were compared with published measurements on 103 pairs, whatever face was measured, and the conduction offsets on 40, many of them derived from measured gaps. They were 0.91 and 0.93 eV off (root mean square). Half of the valence offsets were within 0.38 eV, but 19 missed by over 1 eV, and the worst by 3.9 eV. Sorted afterwards, those with a face that is said to be made neutral by a partly filled plane, or with a warning of a field, did no better than predicting no change, and those with a gap of over 6 eV were about 1.2 eV off. The work and the dipole are unchecked. About a fifth of the library was added after this comparison: most of its magnets, ordered alloys and semimetals, every crystal of over 24 atoms, and those with Pr, Nd or a noble gas.", "properties": {"valence offset": {"bar": "missed, with a mean error in a change of 0.92 eV, against a bar of 0.35 and 1.76 for predicting no change", "least_change_taken_as_resolved": "0.95 eV"}, "conduction offset": {"bar": "missed, with a mean error in a change of 0.70 eV, against a bar of 0.35 and 1.42 for predicting no change", "least_change_taken_as_resolved": "0.95 eV"}}}, "known_limit": "Where our DFT code holds a lanthanide's 4f shell in the core, it uses pslibrary's PAW files with an added f projector. That projector was set by agreement with VASP, so a repeat in VASP isn't wholly independent. Our DFT code often warns that a k-mesh, which is shifted off Γ, lacks the crystal's symmetry. For 107 bulk crystals with that warning, the HSE06 gaps were within 0.1 eV of VASP's. Its effect on the slabs is untested.", "warnings": ["The 4f electrons of Dy are held in the core, as for a trivalent atom, by pslibrary's PAW files with an added f projector that was set by agreement with VASP.", "Only those faces of Dy₂O₃ that have small cells were tried, so it may have one of lower energy.", "Nothing tests how far the two crystals would react in time, or whether this interface could be grown. Other faces, endings or oxygen contents can give very different values."], "caution": "Some of these results are doubtful; see the notes after them.", "substrate": {"formula": "MgCN2", "space_group": "R-3m", "lattice_lengths_A": [3.243, 3.243, 14.116], "face": "(11-20)", "cells_in_the_ending": 1, "outer_planes_before_relaxing": "MgCN₂, MgCN₂ at 1.6 Å", "on_the_relaxed_bare_face": "each element's outermost atom lies at a depth of 0.0 Å for C, 0.0 Å for N and 0.3 Å for Mg", "hse06_gap_eV": 5.03, "r2scan_rvv10_gap_without_spin_orbit_coupling_eV": 4.21, "spin_orbit_coupling_included": false, "bare_ionisation_energy_eV": 6.03, "bare_electron_affinity_eV": 1.01}, "film": {"formula": "Dy2O3", "space_group": "Ia-3", "lattice_lengths_A": [10.57, 10.57, 10.57], "face": "(110)", "cells_in_the_ending": 1, "outer_planes_before_relaxing": "Dy₃O₃, DyO₃ at 0.4 Å, DyO₃ at 1.9 Å, Dy₃O₂ at 2.2 Å", "on_the_relaxed_bare_face": "each element's outermost atom lies at a depth of 0.0 Å for O and 0.1 Å for Dy", "note": "The lattice lengths are the unstrained crystal's, and the bare levels the strained film's.", "hse06_gap_eV": 5.49, "r2scan_rvv10_gap_without_spin_orbit_coupling_eV": 4.43, "spin_orbit_coupling_included": true, "bare_ionisation_energy_eV": 5.88, "bare_electron_affinity_eV": 0.38}, "fit": "1 cell of Dy₂O₃(110) on 3 of MgCN₂(11-20), with [1-11] along [4-40-1], in 79.3 Å² and 244 atoms; the film is strained by +4.8% and −4.3% in the plane and +0.2% along its normal", "values": {"valence_offset_eV": -0.42, "conduction_offset_eV": 0.05, "work_of_separation_J_per_m2": 1.24, "shortest_distance_across_A": 1.93, "interface_dipole_eV": -0.58, "alignment": "between types I and II, as the two conduction edges are nearly level"}, "standard_errors": {"work_of_separation_J_per_m2": 0.02, "valence_offset_eV": 0.17, "conduction_offset_eV": 0.17, "interface_dipole_eV": 0.08, "shortest_distance_across_A": 0.01}, "definitions": {"valence_offset_eV": "The film's valence edge less the substrate's.", "conduction_offset_eV": "The film's conduction edge less the substrate's.", "work_of_separation_J_per_m2": "The energy to part the interface into two relaxed slabs, with the film still strained.", "shortest_distance_across_A": "The shortest distance between an atom of the substrate and one of the film.", "interface_dipole_eV": "How far joining raises the film's levels against the substrate's, from where a common vacuum level puts them.", "standard_errors": "Rough allowances for tied endings, a field in a slab, charge in r²SCAN's bands or a semimetal's gap on the k-mesh. They aren't statistical, and leave out the method's own error."}, "search": ["the learned potential PET-MAD, with D3's dispersion, relaxed 32 placings of 2 pairs of endings, and has a work of separation of 1.23 J/m² for this one", "MgCN₂ ends, before relaxing and in one cell of its face, in MgCN₂, MgCN₂ at 1.6 Å", "Dy₂O₃ ends, before relaxing and in one cell of its face, in Dy₃O₃, DyO₃ at 0.4 Å, DyO₃ at 1.9 Å, Dy₃O₂ at 2.2 Å", "the potential has no spin, and was given Y in place of Dy"], "other_endings": ["in the same DFT with Dy₂O₃ ending in DyO₃, Dy₃O₂ at 0.4 Å, O at 0.6 Å, Dy₃O₃ at 2.1 Å, which ranks 0.03 J/m² behind: valence offset −0.76 eV, conduction offset −0.29 eV, dipole −0.74 eV and work of separation 1.19 J/m², with a bare ionisation energy of 6.05 eV for Dy₂O₃ and O–Mg nearest across (its joined cell's furthest atom, of O, moved 0.55 Å)", "another pair of endings ties with the first, in this ranking or in the potential's alone, so its values could have come first"], "bonding": "shortest distance across 1.93 Å (O–Mg, the film's atom first); contacts within 1.17 times their covalent radii and 0.7 Å of both atoms' shortest: O–Mg 3.8 per nm² at 1.93–2.05 Å, Dy–N 7.6 per nm² at 2.38–2.89 Å, Dy–C 2.5 per nm² at 2.60–2.72 Å", "structure": {"cell_A": [[-7.141, 5.219, 0.0], [-8.052, -5.219, 0.0], [0.0, 0.0, 50.4]], "symbols": "Mg C N N Mg C N N Mg C N N Mg C N N Mg C N N Mg C N N Mg C N N Mg C N N Mg C N N Mg C N N Mg C N N Mg C N N Mg C N N Mg C N N Mg C N N Mg C N N Mg C N N Mg C N N Mg C N N Mg C N N Mg C N N Mg C N N Mg C N N Mg C N N Mg C N N Mg C N N Mg C N N Mg C N N Mg C N N Mg C N N Mg C N N Mg C N N Mg C N N Mg C N N Mg C N N Mg C N N O Dy O O Dy Dy O O Dy O Dy O O O Dy Dy O O O Dy O Dy O O Dy Dy O O Dy O Dy O O O Dy Dy O O O Dy O Dy O O Dy Dy O O Dy O Dy O O O Dy Dy O O O Dy O Dy O O Dy Dy O O Dy O Dy O O O Dy Dy O O O Dy O Dy O O Dy Dy O O Dy O Dy O O O Dy Dy O O O Dy", "substrate_atoms": 144, "positions_from_the_learned_potential_A": [[-6.09, 2.61, 6.94], [-2.53, -0.0, 6.65], [-6.55, 0.65, 6.68], [-3.56, -0.65, 6.69], [-15.18, 0.0, 8.21], [-8.63, 2.61, 8.36], [-7.53, 3.12, 8.36], [-9.73, 2.09, 8.37], [-6.1, 2.61, 10.0], [-2.53, -0.0, 9.95], [-6.47, 0.47, 9.95], [-3.66, -0.47, 9.95], [-7.14, 5.22, 11.58], [-8.63, 2.61, 11.58], [-7.5, 3.06, 11.58], [-9.77, 2.16, 11.58], [-6.1, 2.61, 13.21], [-2.53, -0.0, 13.21], [-6.46, 0.45, 13.21], [-3.67, -0.45, 13.21], [-7.14, 5.22, 14.83], [-8.63, 2.61, 14.83], [-7.5, 3.06, 14.83], [-9.77, 2.16, 14.83], [-6.1, 2.61, 16.45], [-2.53, -0.0, 16.45], [-6.46, 0.45, 16.45], [-3.67, -0.45, 16.45], [-7.14, 5.22, 18.07], [-8.63, 2.61, 18.07], [-7.5, 3.06, 18.07], [-9.77, 2.16, 18.07], [-6.09, 2.62, 19.68], [-2.52, -0.0, 19.7], [-6.46, 0.46, 19.72], [-3.66, -0.45, 19.68], [-15.14, 0.02, 21.33], [-8.6, 2.62, 21.34], [-7.48, 3.09, 21.4], [-9.73, 2.16, 21.28], [-5.99, 2.69, 22.94], [-2.49, 0.04, 22.93], [-6.36, 0.54, 23.0], [-3.62, -0.42, 22.88], [-9.79, 0.01, 24.48], [-8.51, 2.75, 24.56], [-7.34, 3.12, 24.75], [-9.64, 2.38, 24.4], [-9.08, -2.61, 6.94], [-12.65, -0.0, 6.65], [-1.49, 0.65, 6.68], [-13.69, -0.65, 6.69], [-10.12, 0.0, 8.21], [-11.62, -2.61, 8.36], [-10.52, -2.1, 8.36], [-4.67, 2.09, 8.37], [-9.09, -2.61, 10.0], [-12.66, -0.0, 9.95], [-1.4, 0.47, 9.95], [-13.79, -0.47, 9.95], [-10.13, -0.0, 11.58], [-3.57, 2.61, 11.58], [-10.48, -2.16, 11.58], [-4.71, 2.16, 11.58], [-9.09, -2.61, 13.21], [-12.66, -0.0, 13.21], [-1.39, 0.45, 13.21], [-13.8, -0.45, 13.21], [-10.13, -0.0, 14.83], [-3.57, 2.61, 14.83], [-10.48, -2.16, 14.83], [-4.71, 2.16, 14.83], [-9.09, -2.61, 16.45], [-12.66, -0.0, 16.45], [-1.39, 0.45, 16.45], [-13.8, -0.45, 16.45], [-10.13, -0.0, 18.07], [-3.57, 2.61, 18.07], [-10.48, -2.16, 18.07], [-4.71, 2.16, 18.07], [-9.08, -2.6, 19.68], [-12.66, 0.0, 19.71], [-1.39, 0.45, 19.72], [-13.79, -0.45, 19.7], [-10.1, 0.02, 21.31], [-11.59, -2.58, 21.29], [-10.45, -2.14, 21.35], [-4.67, 2.2, 21.23], [-8.96, -2.58, 22.91], [-12.6, 0.05, 23.09], [-1.36, 0.5, 22.99], [-13.74, -0.4, 23.03], [-4.95, 0.11, 24.51], [-11.36, -2.5, 24.3], [-10.25, -2.04, 24.55], [-4.37, 2.16, 24.19], [-11.16, 2.61, 6.94], [-7.59, -0.0, 6.65], [-11.62, 0.65, 6.68], [-8.63, -0.65, 6.69], [-5.06, 0.0, 8.21], [-6.55, -2.61, 8.36], [-5.45, -2.1, 8.36], [-7.66, -3.12, 8.37], [-11.16, 2.61, 10.0], [-7.6, -0.0, 9.95], [-11.53, 0.47, 9.95], [-8.73, -0.47, 9.95], [-5.06, -0.0, 11.58], [-6.56, -2.61, 11.58], [-5.42, -2.16, 11.58], [-7.7, -3.06, 11.58], [-11.17, 2.61, 13.21], [-7.6, -0.0, 13.21], [-11.52, 0.45, 13.21], [-8.73, -0.45, 13.21], [-5.06, -0.0, 14.83], [-6.56, -2.61, 14.83], [-5.42, -2.16, 14.83], [-7.7, -3.06, 14.83], [-11.17, 2.61, 16.45], [-7.6, -0.0, 16.45], [-11.52, 0.45, 16.45], [-8.73, -0.45, 16.45], [-5.06, -0.0, 18.07], [-6.56, -2.61, 18.07], [-5.42, -2.16, 18.07], [-7.7, -3.06, 18.07], [-11.15, 2.62, 19.69], [-7.6, 0.0, 19.7], [-11.53, 0.46, 19.73], [-8.73, -0.45, 19.67], [-5.02, 0.04, 21.28], [-6.52, -2.6, 21.31], [-5.39, -2.13, 21.36], [-7.65, -3.06, 21.27], [-11.09, 2.66, 22.92], [-7.48, 0.06, 22.91], [-11.46, 0.5, 23.13], [-8.6, -0.42, 22.83], [-0.12, 0.04, 24.61], [-6.33, -2.55, 24.5], [-5.24, -2.02, 24.67], [-7.43, -3.07, 24.41], [-6.8, 1.08, 43.75], [-1.64, -0.31, 43.59], [-3.21, 1.17, 43.7], [-10.61, 0.43, 43.49], [-5.09, -0.22, 43.39], [-12.66, -0.21, 43.34], [-6.69, 4.19, 43.54], [-6.82, -1.66, 43.12], [-8.51, -0.17, 43.19], [-3.26, -1.61, 43.14], [-6.56, 2.45, 42.03], [-12.77, 1.18, 41.76], [-1.12, 0.71, 41.77], [-12.57, -1.6, 41.75], [-2.98, 2.04, 41.67], [-10.63, 1.99, 41.7], [-9.35, -1.61, 41.51], [-5.06, 0.82, 41.5], [-8.52, 1.24, 41.48], [-7.49, -2.86, 41.4], [-3.17, -1.62, 40.07], [-12.91, -0.29, 39.94], [-6.77, 3.45, 39.98], [-6.88, -1.3, 39.86], [-8.88, -0.26, 39.74], [-1.29, -0.28, 39.74], [-10.89, 0.77, 39.63], [-2.95, 1.24, 39.56], [-4.86, -0.24, 39.54], [-7.44, -4.15, 39.44], [-10.26, 2.37, 38.11], [-9.24, -1.78, 38.05], [-12.7, -1.31, 38.0], [-8.39, 1.06, 37.94], [-6.71, 2.68, 37.85], [-7.11, -2.54, 37.9], [-5.22, 1.09, 37.79], [-8.61, 3.96, 37.71], [-4.98, -1.73, 37.74], [-11.21, -2.91, 37.63], [-7.28, -4.12, 36.32], [-9.15, -0.31, 36.26], [-10.86, 1.2, 36.26], [-2.99, 0.73, 36.05], [-12.68, -0.27, 36.0], [-5.08, -0.27, 36.0], [-7.18, -1.27, 35.96], [-6.45, 3.48, 35.75], [-1.01, -0.23, 35.75], [-10.93, -1.64, 35.68], [-7.0, -2.85, 34.38], [-5.18, 1.19, 34.26], [-8.69, 0.72, 34.3], [-4.95, -1.63, 34.21], [-10.59, 2.0, 34.15], [-3.05, 2.0, 34.11], [-8.92, 3.62, 34.07], [-12.65, 0.77, 34.0], [-8.98, -3.98, 33.96], [-7.05, 2.31, 33.9], [-10.77, -1.6, 32.57], [-5.3, -0.29, 32.48], [-7.22, -1.77, 32.46], [-6.43, 3.91, 32.39], [-1.28, -0.27, 32.26], [-8.88, -0.27, 32.26], [-3.28, 0.77, 32.13], [-10.54, 1.23, 32.06], [-12.46, -0.25, 32.04], [-6.99, 1.06, 31.95], [-10.69, -2.85, 30.52], [-8.8, 3.44, 30.52], [-5.12, -1.3, 30.5], [-8.85, -4.19, 30.41], [-7.19, -2.54, 30.38], [-6.66, 2.66, 30.39], [-12.84, 1.09, 30.35], [-9.05, -1.21, 30.3], [-12.6, -1.78, 30.28], [-10.79, 2.31, 30.17], [-6.88, 1.17, 28.67], [-1.58, -0.39, 28.71], [-3.32, 1.03, 28.78], [-10.68, 0.78, 28.61], [-5.14, -0.31, 28.46], [-12.69, -0.33, 28.52], [-6.74, 3.96, 28.46], [-6.9, -1.69, 28.29], [-8.76, -0.27, 28.27], [-3.36, -1.7, 28.07], [-6.37, 2.42, 26.85], [-12.94, 1.16, 26.91], [-1.06, 0.48, 26.42], [-12.55, -1.85, 26.97], [-3.02, 1.88, 26.74], [-10.91, 1.93, 26.66], [-9.52, -2.24, 27.7], [-5.07, 0.6, 26.41], [-9.25, 0.51, 26.27], [-7.71, -3.05, 26.77]], "relaxed_positions_A": [[-6.09, 2.61, 6.94], [-2.53, -0.0, 6.65], [-6.55, 0.65, 6.68], [-3.56, -0.65, 6.69], [-15.18, 0.0, 8.21], [-8.63, 2.61, 8.36], [-7.53, 3.12, 8.36], [-9.73, 2.09, 8.37], [-6.1, 2.61, 10.0], [-2.53, -0.0, 9.95], [-6.47, 0.47, 9.95], [-3.66, -0.47, 9.95], [-7.14, 5.22, 11.58], [-8.63, 2.61, 11.58], [-7.5, 3.06, 11.58], [-9.77, 2.16, 11.58], [-6.1, 2.61, 13.21], [-2.53, 0.0, 13.21], [-6.46, 0.45, 13.21], [-3.67, -0.45, 13.21], [-7.14, 5.22, 14.83], [-8.63, 2.61, 14.83], [-7.5, 3.06, 14.83], [-9.77, 2.16, 14.83], [-6.1, 2.61, 16.45], [-2.53, 0.0, 16.45], [-6.46, 0.45, 16.45], [-3.67, -0.45, 16.45], [-7.14, 5.22, 18.07], [-8.63, 2.61, 18.07], [-7.5, 3.06, 18.07], [-9.77, 2.16, 18.07], [-6.1, 2.62, 19.7], [-2.52, 0.0, 19.7], [-6.46, 0.46, 19.72], [-3.65, -0.45, 19.67], [-15.13, 0.02, 21.35], [-8.59, 2.63, 21.34], [-7.46, 3.09, 21.4], [-9.72, 2.17, 21.27], [-5.97, 2.69, 22.98], [-2.46, 0.04, 22.93], [-6.34, 0.54, 23.0], [-3.59, -0.41, 22.87], [-9.75, 0.02, 24.5], [-8.48, 2.75, 24.56], [-7.3, 3.12, 24.74], [-9.61, 2.38, 24.4], [-9.08, -2.61, 6.94], [-12.65, -0.0, 6.65], [-1.49, 0.65, 6.68], [-13.69, -0.65, 6.69], [-10.12, 0.0, 8.21], [-11.62, -2.61, 8.36], [-10.52, -2.1, 8.36], [-4.67, 2.09, 8.37], [-9.09, -2.61, 10.0], [-12.66, -0.0, 9.95], [-1.4, 0.47, 9.95], [-13.79, -0.47, 9.95], [-10.13, 0.0, 11.58], [-3.57, 2.61, 11.58], [-10.48, -2.16, 11.58], [-4.71, 2.16, 11.58], [-9.09, -2.61, 13.21], [-12.66, 0.0, 13.21], [-1.39, 0.45, 13.21], [-13.8, -0.45, 13.21], [-10.13, 0.0, 14.83], [-3.57, 2.61, 14.83], [-10.48, -2.16, 14.83], [-4.71, 2.16, 14.83], [-9.09, -2.61, 16.45], [-12.66, 0.0, 16.45], [-1.39, 0.45, 16.45], [-13.8, -0.45, 16.45], [-10.13, 0.0, 18.07], [-3.57, 2.61, 18.07], [-10.48, -2.16, 18.07], [-4.71, 2.16, 18.07], [-9.08, -2.6, 19.7], [-12.66, 0.01, 19.71], [-1.38, 0.45, 19.73], [-13.79, -0.44, 19.69], [-10.1, 0.02, 21.32], [-11.58, -2.58, 21.29], [-10.44, -2.13, 21.36], [-4.66, 2.2, 21.23], [-8.95, -2.57, 22.94], [-12.56, 0.05, 23.07], [-1.33, 0.5, 23.0], [-13.71, -0.39, 23.02], [-4.94, 0.11, 24.52], [-11.33, -2.49, 24.3], [-10.22, -2.01, 24.57], [-4.33, 2.15, 24.19], [-11.16, 2.61, 6.94], [-7.59, -0.0, 6.65], [-11.62, 0.65, 6.68], [-8.63, -0.65, 6.69], [-5.06, 0.0, 8.21], [-6.55, -2.61, 8.36], [-5.45, -2.1, 8.36], [-7.66, -3.12, 8.37], [-11.16, 2.61, 10.0], [-7.6, -0.0, 9.95], [-11.53, 0.47, 9.95], [-8.73, -0.47, 9.95], [-5.06, 0.0, 11.58], [-6.56, -2.61, 11.58], [-5.42, -2.16, 11.58], [-7.7, -3.06, 11.58], [-11.17, 2.61, 13.21], [-7.6, 0.0, 13.21], [-11.52, 0.45, 13.21], [-8.73, -0.45, 13.21], [-5.06, 0.0, 14.83], [-6.56, -2.61, 14.83], [-5.42, -2.16, 14.83], [-7.7, -3.06, 14.83], [-11.17, 2.61, 16.45], [-7.6, 0.0, 16.45], [-11.52, 0.45, 16.45], [-8.73, -0.45, 16.45], [-5.06, 0.0, 18.07], [-6.56, -2.61, 18.07], [-5.42, -2.16, 18.07], [-7.7, -3.06, 18.07], [-11.15, 2.62, 19.7], [-7.59, 0.0, 19.69], [-11.52, 0.46, 19.73], [-8.73, -0.45, 19.67], [-5.01, 0.05, 21.3], [-6.51, -2.59, 21.31], [-5.38, -2.13, 21.36], [-7.64, -3.06, 21.27], [-11.07, 2.67, 22.94], [-7.46, 0.07, 22.91], [-11.42, 0.5, 23.1], [-8.58, -0.41, 22.82], [-0.1, 0.04, 24.64], [-6.31, -2.53, 24.5], [-5.21, -2.01, 24.65], [-7.42, -3.05, 24.42], [-6.79, 1.07, 43.73], [-1.64, -0.31, 43.57], [-3.21, 1.17, 43.69], [-10.6, 0.42, 43.48], [-5.08, -0.22, 43.38], [-12.66, -0.22, 43.33], [-6.68, 4.19, 43.52], [-6.82, -1.66, 43.1], [-8.5, -0.17, 43.18], [-3.25, -1.61, 43.13], [-6.56, 2.44, 42.02], [-12.77, 1.18, 41.74], [-1.11, 0.71, 41.75], [-12.56, -1.6, 41.73], [-2.98, 2.04, 41.65], [-10.62, 1.98, 41.68], [-9.34, -1.61, 41.5], [-5.05, 0.82, 41.48], [-8.51, 1.24, 41.46], [-7.48, -2.87, 41.38], [-3.17, -1.62, 40.05], [-12.9, -0.29, 39.92], [-6.76, 3.44, 39.96], [-6.87, -1.3, 39.84], [-8.88, -0.27, 39.73], [-1.29, -0.28, 39.72], [-10.88, 0.76, 39.61], [-2.94, 1.23, 39.54], [-4.86, -0.24, 39.53], [-7.43, -4.16, 39.42], [-10.25, 2.37, 38.09], [-9.23, -1.79, 38.04], [-12.7, -1.32, 37.99], [-8.38, 1.05, 37.92], [-6.71, 2.67, 37.84], [-7.1, -2.54, 37.88], [-5.21, 1.09, 37.78], [-8.61, 3.95, 37.69], [-4.98, -1.74, 37.73], [-11.21, -2.91, 37.62], [-7.28, -4.12, 36.31], [-9.15, -0.31, 36.24], [-10.85, 1.2, 36.24], [-2.98, 0.73, 36.03], [-12.67, -0.28, 35.99], [-5.08, -0.27, 35.99], [-7.17, -1.28, 35.95], [-6.44, 3.47, 35.74], [-1.01, -0.24, 35.73], [-10.93, -1.65, 35.67], [-7.0, -2.85, 34.36], [-5.18, 1.19, 34.25], [-8.69, 0.71, 34.28], [-4.94, -1.64, 34.2], [-10.59, 2.0, 34.14], [-3.05, 2.0, 34.09], [-8.91, 3.61, 34.05], [-12.65, 0.77, 33.99], [-8.98, -3.98, 33.94], [-7.04, 2.3, 33.88], [-10.76, -1.61, 32.55], [-5.3, -0.3, 32.46], [-7.22, -1.77, 32.44], [-6.42, 3.9, 32.38], [-1.28, -0.27, 32.24], [-8.88, -0.27, 32.24], [-3.28, 0.77, 32.11], [-10.53, 1.22, 32.05], [-12.46, -0.25, 32.02], [-6.99, 1.06, 31.93], [-10.68, -2.85, 30.54], [-8.79, 3.44, 30.5], [-5.12, -1.31, 30.49], [-8.84, -4.2, 30.39], [-7.18, -2.55, 30.38], [-6.65, 2.66, 30.38], [-12.82, 1.09, 30.32], [-9.06, -1.23, 30.29], [-12.6, -1.79, 30.27], [-10.79, 2.3, 30.16], [-6.86, 1.16, 28.67], [-1.57, -0.4, 28.72], [-3.31, 1.03, 28.78], [-10.67, 0.78, 28.58], [-5.13, -0.31, 28.47], [-12.68, -0.34, 28.51], [-6.73, 3.95, 28.45], [-6.89, -1.69, 28.3], [-8.74, -0.28, 28.28], [-3.35, -1.71, 28.07], [-6.37, 2.4, 26.86], [-12.92, 1.15, 26.9], [-1.05, 0.49, 26.41], [-12.56, -1.87, 26.97], [-3.01, 1.87, 26.74], [-10.9, 1.92, 26.67], [-9.51, -2.22, 27.68], [-5.06, 0.6, 26.41], [-9.2, 0.54, 26.28], [-7.69, -3.05, 26.78]], "largest_force_eV_per_A": 0.035}, "notes_on_the_results": {"warnings": ["The joined cell has rearranged, moving an atom of O in Dy₂O₃ by 1.3 Å, and another search could end elsewhere."]}, "run_times": ["structure search with the learned potential PET-MAD and D3 (244 atoms): 1,208 s on 16 vCPUs (AMD EPYC).", "r²SCAN+rVV10 potentials and edges of a bulk crystal in our DFT code, 2 runs (4 to 40 atoms): 4 to 9 s each on 16 vCPUs (AMD EPYC).", "HSE06 band edges of a bulk crystal in our DFT code (4 atoms): 6 s on 16 vCPUs (AMD EPYC).", "HSE06 band edges of a bulk crystal in our DFT code (40 atoms): 116 s on 60 vCPUs (AMD EPYC).", "r²SCAN+rVV10 relaxation of a slab in our DFT code, 5 runs (100 to 244 atoms): 86 to 650 s each on 16 vCPUs (Intel Xeon).", "r²SCAN+rVV10 single point of a slab in our DFT code, 5 runs (100 to 244 atoms): 147 to 705 s each on 16 vCPUs (Intel Xeon)."]}